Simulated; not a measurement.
{"material": "amorphous Si₈₀Mg₂₀ oxynitride with 39% N", "family": "silicate, aluminate and oxynitride glasses", "design": {"Al": 0, "Mg": 20, "Sr": 0, "La": 0, "Y": 0, "Sc": 0, "Ta": 0, "Ti": 0, "nitrogen": 39}, "nominal_atomic_percent": {"Si": 31.92, "Mg": 7.98, "O": 36.66, "N": 23.44}, "method": "One small cell of this glass, which a learned potential quenched from the melt. r²SCAN in the DFT code relaxed the atoms without spin, in a cell whose volume the potential had set, and HSE06 was run on the result. A gap lies between a cell's highest filled and lowest empty levels at Γ, so tail and defect states count. The formation energy is from the elements' crystals and O₂ and N₂ molecules, with no correction. The quench is many orders of magnitude faster than any real melt's, and the glass has no hydrogen or pores, so a deposited film may be denser or lighter. This composition may crystallise, unmix or lose nitrogen when it is really melted.", "check_against_measurements": "None of these values has been checked against measurements.", "atoms_in_the_cell": {"Mg": 7, "N": 20, "O": 29, "Si": 26}, "shows_crystalline_order": false, "formation_energy_ev_per_atom": -2.068, "r2scan_gap_ev": 3.666, "hse06_gap_ev": 4.569, "relaxation": {"converged": true, "steps": 5, "energy_change_ev": -0.098, "largest_force_left_ev_per_angstrom": 0.048}, "structure_from_the_learned_potential": {"cubic_cell_side_angstrom": 10.039, "positions_angstrom": {"Mg": [[6.338, 0.02, 1.798], [3.69, 5.343, 0.395], [9.83, 2.129, 3.588], [7.61, 1.351, 7.863], [8.207, 4.203, 5.727], [5.076, 1.842, 9.826], [9.457, 2.158, 0.286]], "N": [[1.252, 9.153, 9.301], [9.761, 0.136, 6.958], [8.762, 6.233, 1.059], [3.751, 7.646, 0.015], [3.33, 3.331, 2.709], [7.288, 5.399, 8.454], [4.997, 5.109, 4.451], [5.943, 2.438, 8.035], [5.832, 7.864, 7.896], [3.581, 6.082, 2.299], [2.196, 4.764, 4.667], [5.36, 8.104, 5.109], [0.779, 1.865, 8.489], [7.038, 0.058, 6.207], [3.896, 2.83, 5.924], [5.135, 0.807, 4.032], [4.454, 0.161, 6.88], [7.953, 1.021, 3.669], [1.937, 4.128, 7.464], [0.38, 0.1, 3.304]], "O": [[0.675, 2.295, 1.766], [8.372, 7.852, 7.278], [5.339, 4.739, 7.008], [2.319, 3.622, 0.124], [8.799, 2.659, 6.77], [0.304, 6.53, 3.366], [5.349, 1.77, 1.657], [9.903, 5.344, 8.724], [6.515, 2.896, 5.203], [5.057, 4.251, 9.735], [0.226, 5.779, 6.104], [1.191, 2.291, 5.672], [1.357, 6.691, 0.553], [1.945, 6.78, 8.07], [5.596, 9.829, 9.937], [3.452, 2.038, 8.539], [9.523, 4.108, 4.282], [2.906, 0.863, 2.47], [6.859, 6.624, 3.153], [2.186, 8.451, 2.101], [8.764, 8.597, 4.78], [8.769, 0.558, 9.398], [1.036, 4.706, 1.992], [7.085, 6.153, 5.818], [6.393, 7.465, 0.594], [8.34, 3.642, 0.064], [2.882, 9.259, 4.403], [4.744, 8.65, 2.544], [8.005, 8.765, 2.226]], "Si": [[2.333, 3.53, 5.878], [0.183, 0.134, 8.689], [8.55, 5.152, 9.64], [1.861, 3.363, 1.722], [2.002, 7.722, 9.446], [7.122, 6.783, 7.426], [4.483, 9.221, 4.129], [5.195, 3.889, 5.626], [5.586, 9.06, 6.627], [0.128, 1.818, 6.853], [2.092, 2.921, 8.684], [4.205, 1.793, 2.797], [4.479, 1.752, 7.231], [0.977, 5.571, 7.579], [3.543, 4.926, 3.497], [0.347, 6.152, 1.732], [5.366, 8.26, 9.557], [5.966, 4.162, 8.422], [3.579, 7.671, 1.803], [8.549, 9.159, 6.284], [7.511, 7.212, 1.764], [8.864, 9.601, 3.476], [0.557, 5.333, 4.495], [6.012, 6.554, 4.563], [1.949, 9.708, 3.102], [6.691, 1.206, 4.768]]}}, "structure_relaxed_by_dft": {"cubic_cell_side_angstrom": 10.039, "positions_angstrom": {"Mg": [[6.29, 0.015, 1.835], [3.728, 5.37, 0.385], [9.799, 2.14, 3.559], [7.628, 1.347, 7.878], [8.231, 4.221, 5.76], [5.062, 1.835, 9.826], [9.476, 2.159, 0.255]], "N": [[1.25, 9.146, 9.318], [9.754, 0.145, 6.95], [8.766, 6.211, 1.067], [3.758, 7.638, 0.032], [3.326, 3.333, 2.698], [7.318, 5.398, 8.439], [4.987, 5.115, 4.454], [5.952, 2.433, 8.038], [5.851, 7.879, 7.903], [3.601, 6.09, 2.301], [2.196, 4.767, 4.664], [5.348, 8.122, 5.111], [0.773, 1.869, 8.483], [7.041, 0.063, 6.21], [3.902, 2.827, 5.921], [5.122, 0.82, 4.028], [4.42, 0.148, 6.91], [7.931, 1.012, 3.655], [1.948, 4.118, 7.456], [0.367, 0.102, 3.303]], "O": [[0.674, 2.284, 1.75], [8.38, 7.853, 7.261], [5.36, 4.744, 7.004], [2.325, 3.62, 0.119], [8.802, 2.664, 6.77], [0.327, 6.536, 3.37], [5.331, 1.779, 1.655], [9.931, 5.306, 8.744], [6.515, 2.895, 5.208], [5.09, 4.279, 9.717], [0.231, 5.768, 6.119], [1.19, 2.296, 5.659], [1.349, 6.691, 0.562], [1.964, 6.763, 8.095], [5.603, 9.815, 9.958], [3.46, 2.045, 8.537], [9.522, 4.122, 4.286], [2.908, 0.846, 2.442], [6.825, 6.631, 3.147], [2.169, 8.444, 2.107], [8.747, 8.596, 4.767], [8.784, 0.565, 9.396], [1.024, 4.694, 1.993], [7.072, 6.167, 5.807], [6.395, 7.439, 0.591], [8.344, 3.635, 0.06], [2.856, 9.27, 4.405], [4.717, 8.671, 2.563], [7.998, 8.755, 2.222]], "Si": [[2.336, 3.524, 5.868], [0.19, 0.123, 8.682], [8.567, 5.14, 9.642], [1.86, 3.352, 1.707], [2.005, 7.727, 9.458], [7.123, 6.788, 7.42], [4.454, 9.241, 4.151], [5.197, 3.893, 5.628], [5.579, 9.077, 6.635], [0.132, 1.822, 6.846], [2.094, 2.913, 8.681], [4.188, 1.783, 2.785], [4.489, 1.745, 7.235], [0.996, 5.564, 7.593], [3.54, 4.93, 3.485], [0.358, 6.147, 1.737], [5.373, 8.256, 9.566], [5.986, 4.159, 8.407], [3.568, 7.679, 1.817], [8.557, 9.16, 6.267], [7.513, 7.202, 1.763], [8.858, 9.598, 3.467], [0.561, 5.337, 4.506], [5.998, 6.575, 4.564], [1.932, 9.708, 3.094], [6.678, 1.2, 4.771]]}}, "run_times": ["a learned potential's quench at 7 K/ps in LAMMPS, 4 melts to a run, 4 runs (401 atoms): 3,437 to 3,903 s each on 4 vCPUs (AMD EPYC).", "a learned potential's quench of 6 small cells in LAMMPS (78 atoms): 375 s on 4 vCPUs (AMD EPYC).", "r²SCAN relaxation, 6 runs (77 to 82 atoms): 13 to 43 s each on 16 vCPUs (AMD EPYC, Intel Xeon).", "r²SCAN single point, 6 runs (77 to 82 atoms): 5 to 11 s each on 16 vCPUs (AMD EPYC, Intel Xeon).", "HSE06 single point, 6 runs (77 to 82 atoms): 16 to 29 s each on 16 vCPUs (Intel Xeon)."]}